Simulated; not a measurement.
{"series": "Defects on a site of C in diamond, at the charge +2", "what_changes": "the guest", "about": "These values are gathered from the members' own records, and the series may have further members that aren't given here. A pair of members is compared in the methods that have both. The methods disagree on it if two put it in opposite orders, each by more than any stated margin, and it's otherwise too close to tell if one is within that margin. Signs are counted likewise. A percentage is null where the mean size is within the margin. Agreement between methods doesn't show that they're right.", "quantities": [{"quantity": "the relaxation volume with the Fermi level tied to the conduction band's edge, in Å³", "methods_and_checks": ["Plane-wave PAW DFT, from supercells' stresses, with each method on its own lattice. Against measurements, and as a share of their mean size, HSE06 missed the volumes of 12 dopants in Si, Ge, GaAs and diamond by 20% on average, the pressure shifts of 16 levels in Si, Ge, GaAs and InP by 19%, and the traceless dipoles of 6 defects in Si and diamond by 26%, with every clear sign right. Most of those levels' shifts are largely the band's own. No other host was checked, and so no oxide or nitride."], "members": [{"member": "S on a site of C", "HSE06": 9.2, "DD-r²SCAN": 9.3, "r²SCAN": 9.5}, {"member": "Se on a site of C", "HSE06": 12.9, "DD-r²SCAN": 13.1, "r²SCAN": 13.3}], "agreement": {"margin": 0.7, "all methods": {"on_each_member's_sign": {"agree": 2, "disagree": 0}, "on_each_pair's_order": {"agree": 1, "disagree": 0}}, "DD-r²SCAN against HSE06": {"on_each_member's_sign": {"agree": 2, "disagree": 0}, "on_each_pair's_order": {"agree": 1, "disagree": 0}, "mean_difference": 0.15, "mean_absolute_difference_as_percent_of_the_mean_size": 1.4, "mean_absolute_difference_in_changes_between_members_as_percent_of_their_mean_size": 2.7}, "r²SCAN against HSE06": {"on_each_member's_sign": {"agree": 2, "disagree": 0}, "on_each_pair's_order": {"agree": 1, "disagree": 0}, "mean_difference": 0.35, "mean_absolute_difference_as_percent_of_the_mean_size": 3.2, "mean_absolute_difference_in_changes_between_members_as_percent_of_their_mean_size": 2.7}}}]}